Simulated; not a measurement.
{"formula": "Fr2EuBr4", "space_group": "I4/mmm", "property": "relaxed structure and formation energy", "method": {"name": "r²SCAN+rVV10", "program": "dft", "known_error": "On compounds with a large volume per atom in our tests, it missed measured formation enthalpies by 0.06 eV per atom and volumes by 1.7% on average."}, "notes": ["DFT took every step of the relaxation. No distortion of lower symmetry was looked for, except any that an order of spins or orbitals brings, so the crystal may be unstable against one.", "The values with spin–orbit coupling rest on a further run, with no atom moved and the spins started along c. All the others leave it out.", "The hull is built from a list of measured and predicted phases of these elements, in the same method. Most of those were relaxed by a learned potential and then loosely by DFT, which in a few left the potential's cell as it was.", "A label such as Br1 counts that element's sites, in the structure's order.", "Our list of phases has no other structure of this formula, so none was compared.", "Nearly all the compounds of Fr from which the hull is built are copies of like elements' compounds, so a missing competing phase is likelier than usual.", "r²SCAN can make the volume of a compound of divalent Eu 5% too small.", "Francium has no stable isotope, so this crystal is radioactive.", "With spin–orbit coupling a gap in r²SCAN+rVV10 is usually too narrow, so it needn't be nearer the real one than the gap without.", "r²SCAN+rVV10 can choose the wrong magnetic order, or give one to a crystal that really has none."], "caution": "Some of these results are doubtful; see the notes after them.", "structure": {"cell": {"a": 5.827, "c": 18.314}, "sites": [["Fr", "4e", 0, 0, 0.3594], ["Eu", "2a", 0, 0, 0], ["Br", "4c", 0, 0.5, 0], ["Br", "4e", 0, 0, 0.1628]], "relaxed_in": "r²SCAN+rVV10", "before_relaxation": {"source": "a guess, made by putting other elements into another crystal's structure, with its cell estimated from like compounds, by learned potentials and a fit to DFT's volumes", "space_group": "I4/mmm", "cell": {"a": 5.937, "c": 18.554}, "sites": [["Fr", "4e", 0, 0, 0.3586], ["Eu", "2a", 0, 0, 0], ["Br", "4c", 0, 0.5, 0], ["Br", "4e", 0, 0, 0.1641]]}}, "values": {"formation_energy_eV_per_atom": -2.123, "energy_above_hull_meV_per_atom": 28, "band_gap_eV": 0.79, "gap_is_direct": true, "least_direct_gap_eV": 0.79, "density_g_per_cm3": 4.9, "volume_Å3_per_atom": 44.42, "magnetic_order": "ferromagnetic", "kind_of_order_is_decided_in_this_method": false, "net_moment_μB_per_formula_unit": 7.0, "formation_energy_with_spin_orbit_eV_per_atom": -2.118, "band_gap_with_spin_orbit_eV": 0.49, "dimensions_of_bonding": 3, "is_polar": false, "nearest_neighbours_Å": {"Eu–Br": 2.91, "Fr–Br": 3.6}, "neighbours": {"Fr": "9 Br (1 at 3.60, 4 at 3.89 and 4 at 4.14 Å)", "Eu": "6 Br (4 at 2.91 and 2 at 2.98 Å) [EuBr₆ octahedron]", "Br1": "2 Eu at 2.91 Å (180° apart) and 4 Fr at 3.89 Å", "Br2": "1 Eu at 2.98 Å and 5 Fr (1 at 3.60 and 4 at 4.14 Å)"}, "lowest_mixture_of_other_formulas": [{"formula": "FrEu2Br5", "space_group": "P2_1/c", "share_of_atoms": 0.571, "formation_energy_eV_per_atom": -2.269, "structure_is_by_analogy": true}, {"formula": "FrBr", "space_group": "Pm-3m", "share_of_atoms": 0.429, "formation_energy_eV_per_atom": -1.992, "structure_is_by_analogy": true}], "energy_above_that_mixture_meV_per_atom": 28}, "notes_on_the_results": {"notes": ["Through its 6 Br, Eu shares corners with 4 Eu (Eu–Br–Eu 180°). That count leaves out Fr.", "The formation energy is relative to bcc Fr (a calculated form, as the solid has never been made), distorted bcc Eu (antiferromagnetic in r²SCAN+rVV10) and solid Br₂.", "The relaxed crystal is itself among the listed phases, one built by analogy with a form of Cs₂CaBr₄.", "The magnetic order is undecided, since the lowest states are too close to rank with confidence.", "The band gap is direct, at Γ. Both edges of the gap belong to the majority spin. r²SCAN puts europium's filled 4f states too high, so the real gap may be much wider than r²SCAN's."]}, "run_times": {"relaxation_and_ground_state": ["r²SCAN+rVV10 single point, 6 runs (spin-polarised): from 17 s (7 atoms, 36 k-points, light settings) to 1.8 min (7 atoms, 200 k-points) on 4 vCPUs, summing to 4.5 min.", "r²SCAN+rVV10 single point, 2 runs (14 atoms, spin-polarised, light settings): 28 s (36 k-points) and 33 s (32 k-points) on 16 vCPUs (Intel Xeon).", "r²SCAN+rVV10 relaxation, 4 runs (spin-polarised): from 45 s (7 atoms, 147 k-points, 2 steps) to 3.3 min (7 atoms, 75 k-points, 9 steps) on 16 vCPUs (Intel Xeon), summing to 6.0 min.", "r²SCAN+rVV10 single point with band energies (7 atoms, 128 k-points, bands at 58 k-points, spin-polarised): 38 s on 16 vCPUs (Intel Xeon).", "r²SCAN+rVV10 single point with band energies, 2 runs (7 atoms, spin-polarised): 70 s (36 k-points, bands at 9 k-points) and 84 s (128 k-points, bands at 3 k-points) on 4 vCPUs (Intel Xeon).", "r²SCAN+rVV10+SOC single point with band energies, 2 runs (7 atoms, 36 k-points): 1.9 min (bands at 9 k-points) and 3.1 min (with a search for the band edges over many further k-points) on 16 vCPUs (Intel Xeon).", "Together these used 3.8 vCPU-hours."]}}